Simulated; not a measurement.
{"series": "Pairs of C on a site of O with a defect on a site of O in β-Ga2O3, at the charge 0", "what_changes": "the partner", "about": "These values are gathered from the members' own records, and the series may have further members that aren't given here. A pair of members is compared in the methods that have both. The methods disagree on it if two put it in opposite orders, each by more than any stated margin, and it's otherwise too close to tell if one is within that margin. Signs are counted likewise. A percentage is null where the mean size is within the margin. Agreement between methods doesn't show that they're right.", "quantities": [{"quantity": "the relaxation volume, in Å³", "methods_and_checks": ["Plane-wave PAW DFT, from supercells' stresses, with each method on its own lattice. Against measurements, and as a share of their mean size, HSE06 missed the volumes of 12 dopants in Si, Ge, GaAs and diamond by 20% on average, the pressure shifts of 16 levels in Si, Ge, GaAs and InP by 19%, and the traceless dipoles of 6 defects in Si and diamond by 26%, with every clear sign right. Most of those levels' shifts are largely the band's own. No other host was checked, and so no oxide or nitride."], "members": [{"member": "S on a site of O", "HSE06": 15.7, "DD-r²SCAN": 15.6, "r²SCAN": 15.7}, {"member": "a vacancy of O", "HSE06": 10.4, "DD-r²SCAN": 9.9, "r²SCAN": 10.0}], "agreement": {"margin": 0.7, "all methods": {"on_each_member's_sign": {"agree": 2, "disagree": 0}, "on_each_pair's_order": {"agree": 1, "disagree": 0}}, "DD-r²SCAN against HSE06": {"on_each_member's_sign": {"agree": 2, "disagree": 0}, "on_each_pair's_order": {"agree": 1, "disagree": 0}, "mean_difference": -0.3, "mean_absolute_difference_as_percent_of_the_mean_size": 2.3, "mean_absolute_difference_in_changes_between_members_as_percent_of_their_mean_size": 7.5}, "r²SCAN against HSE06": {"on_each_member's_sign": {"agree": 2, "disagree": 0}, "on_each_pair's_order": {"agree": 1, "disagree": 0}, "mean_difference": -0.2, "mean_absolute_difference_as_percent_of_the_mean_size": 1.5, "mean_absolute_difference_in_changes_between_members_as_percent_of_their_mean_size": 7.5}}}]}